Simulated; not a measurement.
{"material": "Cmc2₁ HfGeTe₄(010) on F-43m HoNiSb(110)", "family": "junctions of semiconductors and insulators", "design": {"substrate": "HoNiSb", "film": "HfGeTe4", "fit": 1}, "method": "One abrupt interface between two stoichiometric slabs in vacuum, at 0 K, with the film strained to the substrate. Indices are on the axes of each space group's standard setting. Each crystal was relaxed beforehand in r²SCAN+rVV10 in VASP. The learned potential PET-MAD ranked its faces and endings, and with D3 chose the arrangement, and but for magnetic metals and some other magnets set the film's thinning and inner displacements and each slab's far face, which DFT holds as they are. r²SCAN+rVV10 in our DFT code (PAW, 480 eV, dipole correction) relaxed up to 6 Å on each side of the interface, and the same atoms of each slab alone, for up to three pairs of endings. The values are those of the pair with the highest work of separation less the cost of its two cuts, which is the potential's less what the bare slabs gain in DFT. Band edges are those of the unstrained bulk crystals in HSE06, plus any spin–orbit shift from r²SCAN in VASP, lined up by the atoms' potentials in each slab's middle, and followed to the interface along any field there.", "check_against_measurements": {"summary": "The valence offsets were compared with published measurements on 103 pairs, whatever face was measured, and the conduction offsets on 40, many of them derived from measured gaps. They were 0.91 and 0.93 eV off (root mean square). Half of the valence offsets were within 0.38 eV, but 19 missed by over 1 eV, and the worst by 3.9 eV. Sorted afterwards, those with a face that is said to be made neutral by a partly filled plane, or with a warning of a field, did no better than predicting no change, and those with a gap of over 6 eV were about 1.2 eV off. The work and the dipole are unchecked. About a fifth of the library was added after this comparison: most of its magnets, ordered alloys and semimetals, every crystal of over 24 atoms, and those with Pr, Nd or a noble gas.", "properties": {"valence offset": {"bar": "missed, with a mean error in a change of 0.92 eV, against a bar of 0.35 and 1.76 for predicting no change", "least_change_taken_as_resolved": "0.95 eV"}, "conduction offset": {"bar": "missed, with a mean error in a change of 0.70 eV, against a bar of 0.35 and 1.42 for predicting no change", "least_change_taken_as_resolved": "0.95 eV"}}}, "known_limit": "Where our DFT code holds a lanthanide's 4f shell in the core, it uses pslibrary's PAW files with an added f projector. That projector was set by agreement with VASP, so a repeat in VASP isn't wholly independent. Our DFT code often warns that a k-mesh, which is shifted off Γ, lacks the crystal's symmetry. For 107 bulk crystals with that warning, the HSE06 gaps were within 0.1 eV of VASP's. Its effect on the slabs is untested.", "warnings": ["Spin–orbit coupling may close or invert HfGeTe₄'s gap, which these edges don't allow for, so they may be out by a few tenths of an eV.", "The 4f electrons of Ho are held in the core, as for a trivalent atom, by pslibrary's PAW files with an added f projector that was set by agreement with VASP.", "Nothing tests how far the two crystals would react in time, or whether this interface could be grown. Other faces, endings or oxygen contents can give very different values."], "caution": "Some of these results are doubtful; see the notes after them.", "substrate": {"formula": "HoNiSb", "space_group": "F-43m", "lattice_lengths_A": [6.273, 6.273, 6.273], "face": "(110)", "cells_in_the_ending": 1, "outer_planes_before_relaxing": "HoNiSb, HoNiSb at 2.2 Å", "on_the_relaxed_bare_face": "each element's outermost atom lies at a depth of 0.0 Å for Sb, 0.1 Å for Ho and 0.3 Å for Ni", "hse06_gap_eV": 0.41, "r2scan_rvv10_gap_without_spin_orbit_coupling_eV": 0.39, "spin_orbit_coupling_included": true, "bare_ionisation_energy_eV": 3.88, "bare_electron_affinity_eV": 3.46}, "film": {"formula": "HfGeTe4", "space_group": "Cmc2_1", "lattice_lengths_A": [3.98, 16.195, 11.036], "face": "(010)", "cells_in_the_ending": 1, "outer_planes_before_relaxing": "Te, Te at 1.3 Å, Te at 1.6 Å, Hf at 2.2 Å", "on_the_relaxed_bare_face": "each element's outermost atom lies at a depth of 0.0 Å for Te, 2.2 Å for Hf and 3.4 Å for Ge", "note": "The lattice lengths are the unstrained crystal's, and the bare levels the strained film's.", "hse06_gap_eV": 0.65, "r2scan_rvv10_gap_without_spin_orbit_coupling_eV": 0.48, "spin_orbit_coupling_included": true, "bare_ionisation_energy_eV": 4.58, "bare_electron_affinity_eV": 3.92}, "fit": "2 cells of HfGeTe₄(010) on 3 of HoNiSb(110), with [100] along [1-1-2], in 83.5 Å² and 162 atoms; the film is strained by −1.6% and −3.5% in the plane and +2.7% along its normal", "values": {"valence_offset_eV": 0.08, "conduction_offset_eV": 0.32, "work_of_separation_J_per_m2": 0.74, "shortest_distance_across_A": 2.46, "interface_dipole_eV": 0.78, "alignment": "between types I and II, as the two valence edges are nearly level"}, "standard_errors": {}, "definitions": {"valence_offset_eV": "The film's valence edge less the substrate's.", "conduction_offset_eV": "The film's conduction edge less the substrate's.", "work_of_separation_J_per_m2": "The energy to part the interface into two relaxed slabs, with the film still strained.", "shortest_distance_across_A": "The shortest distance between an atom of the substrate and one of the film.", "interface_dipole_eV": "How far joining raises the film's levels against the substrate's, from where a common vacuum level puts them."}, "search": ["the learned potential PET-MAD, with D3's dispersion, relaxed 32 placings, and has a work of separation of 0.84 J/m² for this one", "HoNiSb ends, before relaxing and in one cell of its face, in HoNiSb, HoNiSb at 2.2 Å", "HfGeTe₄ ends, before relaxing and in one cell of its face, in Te, Te at 1.3 Å, Te at 1.6 Å, Hf at 2.2 Å", "the potential has no spin, and was given Y in place of Ho"], "other_endings": [], "bonding": "shortest distance across 2.46 Å (Te–Ni, the film's atom first); contacts within 1.17 times their covalent radii and 0.7 Å of both atoms' shortest: Te–Ni 2.4 per nm² at 2.46–2.74 Å, Te–Sb 1.2 per nm² at 2.76 Å, Te–Ho 4.8 per nm² at 2.99–3.15 Å", "structure": {"cell_A": [[4.436, 6.273, 0.0], [-8.871, 6.273, 0.0], [0.0, 0.0, 60.48]], "symbols": "Ho Ni Sb Ho Ni Sb Ho Ni Sb Ho Ni Sb Ho Ni Sb Ho Ni Sb Ho Ni Sb Ho Ni Sb Ho Ni Sb Ho Ni Sb Ho Ni Sb Ho Ni Sb Ho Ni Sb Ho Ni Sb Ho Ni Sb Ho Ni Sb Ho Ni Sb Ho Ni Sb Ho Ni Sb Ho Ni Sb Ho Ni Sb Ho Ni Sb Ho Ni Sb Ho Ni Sb Ho Ni Sb Ho Ni Sb Ho Ni Sb Ho Ni Sb Ho Ni Sb Ho Ni Sb Te Te Te Hf Te Ge Ge Te Hf Te Te Te Te Te Te Hf Te Ge Ge Te Hf Te Te Te Te Te Te Hf Te Ge Ge Te Hf Te Te Te Te Te Te Hf Te Ge Ge Te Hf Te Te Te Te Te Te Hf Te Ge Ge Te Hf Te Te Te Te Te Te Hf Te Ge Ge Te Hf Te Te Te", "substrate_atoms": 90, "positions_from_the_learned_potential_A": [[-2.22, 9.46, 7.15], [-4.44, 7.77, 7.34], [-2.22, 6.34, 7.09], [-4.44, 6.27, 9.41], [-2.22, 10.95, 9.41], [-4.44, 9.42, 9.39], [-2.22, 9.41, 11.65], [-4.44, 7.84, 11.65], [-2.22, 6.27, 11.65], [-4.44, 6.27, 13.86], [-6.65, 4.7, 13.86], [-4.44, 9.41, 13.86], [-2.22, 9.41, 16.08], [-4.44, 7.84, 16.08], [-2.22, 6.27, 16.08], [-4.44, 6.27, 18.3], [-2.22, 10.98, 18.3], [-4.44, 9.41, 18.3], [-2.22, 9.41, 20.52], [-4.44, 7.84, 20.52], [-2.22, 6.27, 20.52], [-4.45, 6.27, 22.78], [-2.23, 10.96, 22.74], [-4.46, 9.39, 22.73], [-2.32, 9.41, 24.96], [-4.47, 7.78, 25.07], [-2.23, 6.31, 25.0], [-4.55, 6.51, 27.66], [-2.22, 10.97, 27.33], [-4.47, 9.52, 27.21], [2.21, 3.19, 7.15], [-0.0, 1.5, 7.34], [-6.65, 6.34, 7.09], [-4.44, 12.54, 9.41], [2.22, 4.68, 9.41], [-0.0, 3.15, 9.39], [-6.65, 9.41, 11.65], [0.0, 1.57, 11.65], [-6.65, 6.27, 11.65], [0.0, 0.0, 13.86], [2.22, 4.7, 13.86], [0.0, 3.14, 13.86], [2.22, 3.14, 16.08], [0.0, 1.57, 16.08], [-6.65, 6.27, 16.08], [0.0, 0.0, 18.3], [2.22, 4.7, 18.3], [0.0, 3.14, 18.3], [2.22, 3.14, 20.52], [0.0, 1.57, 20.52], [-6.65, 6.27, 20.52], [-8.85, 6.26, 22.77], [2.23, 4.72, 22.74], [0.03, 3.13, 22.71], [-6.66, 9.39, 24.96], [0.04, 1.48, 25.06], [-6.65, 6.26, 25.14], [-0.03, 0.07, 27.44], [2.2, 4.63, 27.04], [-0.01, 3.18, 27.18], [-2.22, 3.19, 7.15], [-0.0, 7.77, 7.34], [2.22, 6.34, 7.09], [0.0, 6.27, 9.41], [-2.22, 4.68, 9.41], [-4.44, 3.15, 9.39], [-2.22, 3.14, 11.65], [0.0, 7.84, 11.65], [2.22, 6.27, 11.65], [0.0, 6.27, 13.86], [-2.22, 4.7, 13.86], [0.0, 9.41, 13.86], [-2.22, 3.14, 16.08], [0.0, 7.84, 16.08], [2.22, 6.27, 16.08], [0.0, 6.27, 18.3], [-2.22, 4.7, 18.3], [-4.44, 3.14, 18.3], [-2.22, 3.14, 20.52], [0.0, 7.84, 20.52], [2.22, 6.27, 20.52], [0.0, 6.28, 22.76], [-2.22, 4.73, 22.71], [-0.01, 9.41, 22.75], [-2.12, 3.13, 24.88], [-0.0, 7.89, 25.0], [2.25, 6.29, 25.01], [0.08, 6.34, 27.26], [-2.19, 4.72, 26.97], [-4.43, 3.47, 26.84], [-7.91, 7.6, 53.39], [-1.02, 2.74, 52.11], [-4.6, 7.63, 51.78], [1.79, 3.1, 51.22], [-1.94, 5.73, 50.04], [-5.39, 5.83, 49.98], [0.15, 4.25, 49.26], [-7.49, 7.3, 49.18], [-1.53, 7.79, 48.0], [0.92, 6.06, 47.47], [-4.33, 7.46, 47.16], [-2.4, 6.06, 45.8], [2.04, 2.92, 45.14], [0.1, 4.31, 43.77], [-5.73, 6.07, 43.46], [0.69, 1.52, 42.93], [-0.85, 7.31, 41.72], [-4.28, 7.42, 41.67], [-0.96, 2.7, 40.95], [-6.39, 8.87, 40.89], [-2.64, 6.22, 39.68], [-0.19, 4.5, 39.16], [-3.22, 9.03, 38.85], [-3.51, 4.49, 37.48], [0.93, 1.35, 36.82], [-1.01, 2.74, 35.45], [-4.62, 7.64, 35.15], [1.81, 3.1, 34.65], [-2.0, 5.79, 33.3], [-5.43, 5.85, 33.29], [0.12, 4.24, 32.8], [-7.52, 7.33, 32.61], [-1.59, 7.84, 31.17], [1.01, 5.93, 30.96], [-4.44, 7.54, 30.72], [-2.06, 5.68, 29.25], [-5.69, 10.74, 53.39], [1.2, 5.87, 52.11], [-2.38, 10.76, 51.78], [4.01, 6.23, 51.22], [0.28, 8.87, 50.04], [-3.17, 8.97, 49.98], [2.37, 7.39, 49.26], [-5.27, 10.44, 49.18], [-3.75, 4.66, 48.0], [-1.3, 2.93, 47.47], [-2.11, 10.6, 47.16], [-0.18, 9.19, 45.8], [4.26, 6.06, 45.14], [2.32, 7.45, 43.77], [-3.51, 9.21, 43.46], [2.91, 4.66, 42.93], [-3.07, 4.17, 41.72], [-2.07, 10.55, 41.67], [1.25, 5.84, 40.95], [-4.17, 12.01, 40.89], [-0.42, 9.36, 39.68], [2.03, 7.63, 39.16], [-5.44, 5.89, 38.85], [-1.29, 7.62, 37.48], [3.15, 4.49, 36.82], [1.21, 5.88, 35.45], [-2.41, 10.78, 35.15], [4.02, 6.23, 34.64], [0.19, 8.89, 33.28], [-3.19, 9.0, 33.29], [2.36, 7.39, 32.75], [-5.29, 10.48, 32.61], [-3.81, 4.66, 31.25], [-1.16, 2.87, 30.98], [-2.09, 10.75, 29.96], [0.59, 8.55, 29.3]], "relaxed_positions_A": [[-2.22, 9.46, 7.15], [-4.44, 7.77, 7.34], [-2.22, 6.34, 7.09], [-4.44, 6.27, 9.41], [-2.22, 10.95, 9.41], [-4.44, 9.42, 9.39], [-2.22, 9.41, 11.65], [-4.44, 7.84, 11.65], [-2.22, 6.27, 11.65], [-4.44, 6.27, 13.86], [-6.65, 4.7, 13.86], [-4.44, 9.41, 13.86], [-2.22, 9.41, 16.08], [-4.44, 7.84, 16.08], [-2.22, 6.27, 16.08], [-4.44, 6.27, 18.3], [-2.22, 10.98, 18.3], [-4.44, 9.41, 18.3], [-2.22, 9.41, 20.52], [-4.44, 7.84, 20.52], [-2.22, 6.27, 20.52], [-4.46, 6.26, 22.76], [-2.23, 10.97, 22.74], [-4.45, 9.39, 22.71], [-2.33, 9.39, 24.95], [-4.47, 7.76, 25.02], [-2.24, 6.3, 24.96], [-4.61, 6.49, 27.61], [-2.26, 10.97, 27.25], [-4.48, 9.52, 27.15], [2.21, 3.19, 7.15], [-0.0, 1.5, 7.34], [-6.65, 6.34, 7.09], [-4.44, 12.54, 9.41], [2.22, 4.68, 9.41], [-0.0, 3.15, 9.39], [-6.65, 9.41, 11.65], [0.0, 1.57, 11.65], [-6.65, 6.27, 11.65], [0.0, 0.0, 13.86], [2.22, 4.7, 13.86], [0.0, 3.14, 13.86], [2.22, 3.14, 16.08], [0.0, 1.57, 16.08], [-6.65, 6.27, 16.08], [0.0, 0.0, 18.3], [2.22, 4.7, 18.3], [0.0, 3.14, 18.3], [2.22, 3.14, 20.52], [0.0, 1.57, 20.52], [-6.65, 6.27, 20.52], [-8.85, 6.26, 22.75], [2.23, 4.72, 22.72], [0.02, 3.13, 22.69], [-6.66, 9.39, 24.92], [0.03, 1.48, 25.0], [-6.65, 6.26, 25.07], [-0.02, 0.06, 27.33], [2.19, 4.65, 26.96], [0.01, 3.18, 27.11], [-2.22, 3.19, 7.15], [-0.0, 7.77, 7.34], [2.22, 6.34, 7.09], [0.0, 6.27, 9.41], [-2.22, 4.68, 9.41], [-4.44, 3.15, 9.39], [-2.22, 3.14, 11.65], [0.0, 7.84, 11.65], [2.22, 6.27, 11.65], [0.0, 6.27, 13.86], [-2.22, 4.7, 13.86], [0.0, 9.41, 13.86], [-2.22, 3.14, 16.08], [0.0, 7.84, 16.08], [2.22, 6.27, 16.08], [0.0, 6.27, 18.3], [-2.22, 4.7, 18.3], [-4.44, 3.14, 18.3], [-2.22, 3.14, 20.52], [0.0, 7.84, 20.52], [2.22, 6.27, 20.52], [0.0, 6.28, 22.74], [-2.22, 4.73, 22.7], [-0.01, 9.41, 22.73], [-2.14, 3.11, 24.85], [-0.01, 7.87, 24.94], [2.25, 6.29, 24.97], [0.05, 6.35, 27.17], [-2.17, 4.7, 26.92], [-4.45, 3.46, 26.8], [-7.89, 7.62, 53.39], [-1.0, 2.76, 52.1], [-4.58, 7.65, 51.78], [1.81, 3.12, 51.22], [-1.92, 5.75, 50.03], [-5.37, 5.85, 49.97], [0.17, 4.27, 49.25], [-7.47, 7.32, 49.18], [-1.51, 7.81, 48.0], [0.94, 6.08, 47.47], [-4.31, 7.48, 47.16], [-2.38, 6.08, 45.79], [2.06, 2.94, 45.14], [0.12, 4.33, 43.77], [-5.71, 6.09, 43.46], [0.71, 1.54, 42.93], [-0.83, 7.33, 41.72], [-4.26, 7.44, 41.66], [-0.94, 2.72, 40.95], [-6.37, 8.9, 40.89], [-2.62, 6.24, 39.68], [-0.17, 4.52, 39.15], [-3.2, 9.05, 38.84], [-3.49, 4.51, 37.48], [0.95, 1.37, 36.82], [-0.99, 2.76, 35.45], [-4.6, 7.66, 35.14], [1.82, 3.12, 34.65], [-2.0, 5.83, 33.23], [-5.43, 5.88, 33.29], [0.14, 4.26, 32.77], [-7.52, 7.37, 32.6], [-1.6, 7.87, 31.12], [1.04, 5.9, 30.88], [-4.42, 7.58, 30.56], [-2.08, 5.7, 29.16], [-5.67, 10.76, 53.39], [1.22, 5.89, 52.1], [-2.36, 10.79, 51.78], [4.03, 6.26, 51.22], [0.3, 8.89, 50.03], [-3.15, 8.99, 49.97], [2.39, 7.41, 49.25], [-5.25, 10.46, 49.18], [-3.73, 4.68, 48.0], [-1.28, 2.95, 47.47], [-2.09, 10.62, 47.16], [-0.16, 9.21, 45.79], [4.28, 6.08, 45.14], [2.34, 7.47, 43.77], [-3.49, 9.23, 43.46], [2.93, 4.68, 42.93], [-3.05, 4.19, 41.72], [-2.05, 10.57, 41.66], [1.27, 5.86, 40.95], [-4.15, 12.03, 40.89], [-0.4, 9.38, 39.68], [2.05, 7.65, 39.15], [-5.42, 5.91, 38.84], [-1.27, 7.64, 37.48], [3.17, 4.51, 36.82], [1.23, 5.9, 35.45], [-2.39, 10.8, 35.14], [4.03, 6.25, 34.63], [0.18, 8.91, 33.2], [-3.19, 9.04, 33.3], [2.36, 7.4, 32.67], [-5.29, 10.5, 32.6], [-3.81, 4.69, 31.21], [-1.16, 2.91, 30.93], [-2.1, 10.81, 29.98], [0.56, 8.53, 29.22]], "largest_force_eV_per_A": 0.021}, "notes_on_the_results": {"warnings": ["The joined cell has next to no gap in r²SCAN, so the offsets depend on how the states there are filled."]}, "run_times": ["structure search with the learned potential PET-MAD and D3 (162 atoms): 186 s on 16 vCPUs (Intel Xeon).", "r²SCAN+rVV10 potentials and edges of a bulk crystal in our DFT code, 2 runs (3 to 12 atoms): 6 to 13 s each on 16 vCPUs (AMD EPYC, Intel Xeon).", "HSE06 band edges of a bulk crystal in our DFT code (3 atoms): 23 s on 16 vCPUs (AMD EPYC).", "HSE06 band edges of a bulk crystal in our DFT code (12 atoms): 47 s on 16 vCPUs (Intel Xeon).", "r²SCAN+rVV10 relaxation of a slab in our DFT code, 3 runs (72 to 162 atoms): 98 to 1,453 s each on 16 vCPUs (Intel Xeon).", "r²SCAN+rVV10 single point of a slab in our DFT code, 3 runs (72 to 162 atoms): 135 to 653 s each on 16 vCPUs (Intel Xeon)."]}